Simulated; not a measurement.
{"subject": "Diffusion of O along the coincidence interface of Cu(111) with Ti-terminated TiN(111)", "series": ["Solutes and the host's own atoms diffusing along the coincidence interface of Cu(111) with Ti-terminated TiN(111), in which the moving element changes", "Diffusion of O along interfaces of Cu (fcc), in which the liner or cap changes"], "method": "Plane-wave PAW r²SCAN, at a cutoff of 540 eV, with no spin–orbit coupling, zero-point energy, tunnelling or entropy. The periodic cell has 147 sites and one defect, 8.8 Å from its images. Its size is fixed, as are the atoms at its second interface, 14.7 Å away through the Cu and 9.6 Å on the other side. The perfect crystal's cell has 108 sites, and meshes that are about as dense. A learned potential proposed the defect's forms and the hops between them, some of several atoms at once, from 4.5 Å into the Cu, where heights are negative, to 1.0 Å beyond the interface. The guest wasn't tried on the sites of the TiN or inside that, where it may lie lower. An optimiser of ours then relaxed on r²SCAN's forces the forms that might be lowest, and the forms and saddles of the lowest routes, aiming at 0.03 eV/Å, on 6 k-points and with a Gaussian smearing of 0.25 eV. Those runs had no spin. Hops in which atoms pass from site to site in a ring round the cell were left out. Each relaxed hop was traced from end to end, in steps that move no atom by more than about 1 Å, so a short one may have no points but its ends and its top. No frequencies were calculated. Each energy is a single point on 35 k-points, with a search for lower electronic states, extrapolated from a smearing of 0.15 eV. There the program solves a few k-points and interpolates to the rest, and the search's trials take a coarser mesh. The other methods are such single points on r²SCAN's deciding structures, on 35 k-points, scaled to their own volume of Cu: PBEsol (510 eV, lengths × 0.9964) and RPBE (510 eV, lengths × 1.0269). Lengths, charges and moments are r²SCAN's. A route is a chain of hops that carries O on without end, at least partly along the named direction, and its migration barrier is its highest point over that defect's lowest form. Each activation energy counts from the lowest state in its own cell, so where the interface binds the mover it can have a higher one than the crystal and still carry more. An activation energy adds the cost of forming that defect from the lowest state of O in the same cell, with the host's atoms taken from or given to the perfect crystal. O was made to travel only as an interstitial.", "known_errors": "In random cases without a gap, a second search, twice as hard and on another potential, changed the easiest direction's value by 0.03 eV on average (2% of the mean value), and by over 0.1 eV in 4 of 32, and the other direction's by 0.02 eV on average (1% of the mean value), and by over 0.1 eV in 3 of 32. In tests, mostly of metals' grain boundaries, a new search in a cell of about twice the area changed the easiest direction's value by 0.15 eV on average (8% of the mean value), and by over 0.1 eV in 7 of 12, and the other direction's by 0.13 eV on average (6% of the mean value), and by over 0.1 eV in 3 of 11. One ordered boundary or interface at 0 K isn't a real one, which is more disordered and has many routes.", "lab_check": "This sort missed its lab check, of activation energies along wires' interfaces. Differences between liners or caps were off by 0.39 eV, or 128% of their measured size. Real liners and caps are often amorphous, and ours are crystals.", "clean_interface": {"method": "r²SCAN", "surface_cells_of_wire_and_partner": [4, 3], "angle_between_their_shortest_lattice_vectors_deg": 30.0, "wire_strain_percent": 0, "partner_principal_strains_percent": [-2.4, -2.4], "wire_thickness_A": 14.7, "partner_thickness_A": 9.6, "wire_atoms_in_a_full_layer": 12, "wire_atoms_added_at_the_interface": 0, "wires_outer_layers": [{"atoms": 12, "spacing_from_the_partners_first_layer_A": 2.27}], "pairs_across_the_interface": {"Cu-N": {"shortest_A": 3.52}, "Cu-Ti": {"shortest_A": 2.5, "within_3.5_A": {"pairs_per_nm2": 54.2, "mean_A": 2.87}}}, "work_of_separation_J_m2": 3.65, "work_of_parting_one_layer_within_the_wire_J_m2": 3.0, "found_by": "learned potentials' searches over translations and the number of the wire's atoms, with the lowest forms relaxed in r²SCAN. The orientation and termination were chosen, and the interface was kept sharp."}, "in_the_perfect_crystal": [{"defect": "O on a site", "searched": {"PET-MAD": {"starts": 5, "forms": 1}, "r²SCAN": {"forms": 1}}, "forms": [{"form": "A", "O": {"neighbours_A": {"Cu": [2.0, 2.0, 2.0, 2.0]}, "next_atom_beyond_those_A": 2.66, "Voronoi_volume_A3": 10.8, "from_the_nearest_Cu_site_A": 0.98, "Bader_charge_e": -1.06}, "over_the_lowest_form_eV": {"r²SCAN": 0.0}}], "lowest_form_over_the_lowest_state_of_O_here_eV": {"r²SCAN": 0.28, "PBEsol": 0.25, "RPBE": 0.21}}, {"defect": "O as an interstitial", "searched": {"PET-MAD": {"starts": 23, "forms": 2, "paths": 8}, "r²SCAN": {"forms": 2, "paths": 1}}, "forms": [{"form": "A", "O": {"neighbours_A": {"Cu": [1.96, 1.96, 1.96, 1.97, 1.97, 1.97]}, "next_atom_beyond_those_A": 3.13, "Voronoi_volume_A3": 7.6, "Bader_charge_e": -1.17}, "over_the_lowest_form_eV": {"r²SCAN": 0.0}}, {"form": "B", "O": {"neighbours_A": {"Cu": [1.85, 1.85, 1.85, 1.85]}, "next_atom_beyond_those_A": 2.99, "Voronoi_volume_A3": 9.1, "Bader_charge_e": -1.09}, "over_the_lowest_form_eV": {"r²SCAN": 0.46}}], "lowest_form_over_the_lowest_state_of_O_here_eV": {"r²SCAN": 0.0, "PBEsol": 0.0, "RPBE": 0.0}, "main_hops": [{"hop": 1, "between_forms": ["A", "B"], "atoms_that_move_A": [["O", 1.54]], "O_at_the_top": {"neighbours_A": {"Cu": [1.84, 1.84, 1.85, 2.1]}, "next_atom_beyond_those_A": 2.49, "Voronoi_volume_A3": 8.6, "Bader_charge_e": -1.1}, "top_over_its_two_ends_eV": {"r²SCAN": [0.59, 0.14]}, "top_over_the_lowest_form_eV": {"r²SCAN": 0.59}}], "lowest_route_in_any_direction": {"hops_in_a_repeat": 2, "repeat_A": 2.53, "highest_hop": 1, "migration_barrier_eV": {"r²SCAN": 0.59, "PBEsol": 0.57, "RPBE": 0.47}}}], "at_the_interface": [{"defect": "O on a site", "searched": {"PET-MAD": {"starts": 20, "forms": 6}, "r²SCAN": {"forms": 3}}, "forms": [{"form": "A", "O": {"height_A": -0.01, "neighbours_A": {"Ti": [1.94, 2.03, 2.04], "Cu": [1.99, 2.18]}, "next_atom_beyond_those_A": 2.82, "Voronoi_volume_A3": 11.0, "from_the_nearest_Cu_site_A": 1.84, "Bader_charge_e": -1.29}, "over_the_lowest_form_eV": {"r²SCAN": 0.0}}, {"form": "B", "O": {"height_A": -0.05, "neighbours_A": {"Ti": [1.95, 2.01, 2.02], "Cu": [1.97]}, "next_atom_beyond_those_A": 2.45, "Voronoi_volume_A3": 11.2, "from_the_nearest_Cu_site_A": 1.32, "Bader_charge_e": -1.25}, "over_the_lowest_form_eV": {"r²SCAN": 0.12}}], "lowest_form_over_the_lowest_state_of_O_here_eV": {"r²SCAN": 0.33, "PBEsol": 0.43, "RPBE": 0.3}}, {"defect": "O as an interstitial", "searched": {"PET-MAD": {"starts": 65, "forms": 13, "paths": 35}, "r²SCAN": {"forms": 3, "paths": 2}}, "forms": [{"form": "A", "O": {"height_A": 0.03, "neighbours_A": {"Ti": [2.01, 2.02, 2.02], "Cu": [2.08, 2.08, 2.09]}, "next_atom_beyond_those_A": 2.83, "Voronoi_volume_A3": 8.8, "Bader_charge_e": -1.31}, "over_the_lowest_form_eV": {"r²SCAN": 0.0}}, {"form": "B", "O": {"height_A": 0.05, "neighbours_A": {"Ti": [2.01, 2.01, 2.01], "Cu": [2.09, 2.09, 2.09]}, "next_atom_beyond_those_A": 2.82, "Voronoi_volume_A3": 8.8, "Bader_charge_e": -1.31}, "over_the_lowest_form_eV": {"r²SCAN": 0.06}}, {"form": "C", "O": {"height_A": 0.04, "neighbours_A": {"Cu": [1.93, 2.03], "Ti": [1.98, 1.99, 2.0]}, "next_atom_beyond_those_A": 2.4, "Voronoi_volume_A3": 8.8, "Bader_charge_e": -1.28}, "over_the_lowest_form_eV": {"r²SCAN": 0.41}}], "lowest_form_over_the_lowest_state_of_O_here_eV": {"r²SCAN": 0.0, "PBEsol": 0.0, "RPBE": 0.0}, "main_hops": [{"hop": 1, "between_forms": ["C", "B"], "atoms_that_move_A": [["O", 1.68]], "O_at_the_top": {"height_A": -0.06, "neighbours_A": {"Ti": [1.89, 1.95], "Cu": [1.93, 2.03]}, "next_atom_beyond_those_A": 2.35, "Voronoi_volume_A3": 9.1}, "top_over_its_two_ends_eV": {"r²SCAN": [0.36, 0.71]}, "top_over_the_lowest_form_eV": {"r²SCAN": 0.77}}, {"hop": 2, "between_forms": ["A", "C"], "atoms_that_move_A": [["O", 1.72]], "O_at_the_top": {"height_A": -0.04, "neighbours_A": {"Ti": [1.89, 1.95], "Cu": [1.92, 2.07]}, "next_atom_beyond_those_A": 2.35, "Voronoi_volume_A3": 9.1}, "top_over_its_two_ends_eV": {"r²SCAN": [0.8, 0.39]}, "top_over_the_lowest_form_eV": {"r²SCAN": 0.8}}], "lowest_route_along_[-101]": {"hops_in_a_repeat": 4, "repeat_A": {"[-101]": 2.53, "[1-21]": 4.38}, "highest_hop": 2, "migration_barrier_eV": {"r²SCAN": 0.8, "PBEsol": 0.75, "RPBE": 0.65}}, "lowest_route_along_[1-21]": {"hops_in_a_repeat": 4, "repeat_A": {"[-101]": 2.53, "[1-21]": 4.38}, "highest_hop": 2, "migration_barrier_eV": {"r²SCAN": 0.8, "PBEsol": 0.75, "RPBE": 0.65}}}], "result": {"in the perfect crystal": {"carried_in_r²SCAN_by": "O as an interstitial", "activation_energy_eV": {"r²SCAN": 0.59, "PBEsol": 0.57, "RPBE": 0.47}}, "along [-101]": {"carried_in_r²SCAN_by": "O as an interstitial", "activation_energy_eV": {"r²SCAN": 0.8, "PBEsol": 0.75, "RPBE": 0.65}}, "along [1-21]": {"carried_in_r²SCAN_by": "O as an interstitial", "activation_energy_eV": {"r²SCAN": 0.8, "PBEsol": 0.75, "RPBE": 0.65}}, "segregation_energy_eV_negative_if_bound": {"r²SCAN": -3.07, "PBEsol": -3.05, "RPBE": -2.86}, "easiest_top_over_the_lowest_state_in_the_perfect_crystal_eV": {"r²SCAN": -2.27, "PBEsol": -2.29, "RPBE": -2.21}, "easiest_direction_less_the_perfect_crystal_eV": {"r²SCAN": 0.2, "PBEsol": 0.18, "RPBE": 0.18}, "agreement": "The methods agree on the sign. In r²SCAN, PBEsol and RPBE the activation energy is higher along the interface. They span 0.02 eV, or 10% of the largest.", "with_the_segregation_energy_counted": {"about": "That difference plus the segregation energy is the change in the activation energy of the flux of O, while it's dilute and in equilibrium with the perfect crystal. A strongly bound one soon fills its sites, and then gains less.", "easiest_direction_less_the_perfect_crystal_eV": {"r²SCAN": -2.86, "PBEsol": -2.87, "RPBE": -2.68}, "agreement": "The methods agree on the sign. In r²SCAN, PBEsol and RPBE that flux has a lower activation energy along the interface. They span 0.19 eV, or 7% of the largest."}, "log10_rates": {"about": "The common logarithm of (kT/h) exp(−E/kT), per second, with that activation energy as E. The prefactor is assumed, and entropies and correlation are left out, so it may be off by a few powers of ten.", "at_100_C": {"easiest direction": {"r²SCAN": 2.1, "PBEsol": 2.8, "RPBE": 4.1, "spread": 2.0}, "perfect crystal": {"r²SCAN": 4.9, "PBEsol": 5.2, "RPBE": 6.5, "spread": 1.6}}, "at_400_C": {"easiest direction": {"r²SCAN": 7.2, "PBEsol": 7.5, "RPBE": 8.3, "spread": 1.1}, "perfect crystal": {"r²SCAN": 8.7, "PBEsol": 8.9, "RPBE": 9.6, "spread": 0.9}}}}, "structures": {"of": "O as an interstitial, at the interface, relaxed in r²SCAN", "cell_A": [[7.5849, 4.3791, 0.0], [-7.5849, 4.3791, 0.0], [0.0, 0.0, 24.2582]], "interface_at_z_A": 12.13, "symbols": "Cu Cu Cu Cu N N N Ti Ti Ti Cu Cu Cu Cu N N N Ti Ti Ti Cu Cu Cu Cu N N N Ti Ti Ti Cu Cu Cu Cu Cu Cu Cu Cu Cu Cu Cu Cu Cu Cu Cu Cu Cu Cu Cu Cu Cu Cu Cu Cu Ti Ti Ti N N N Ti Ti Ti N N N Ti Ti Ti Cu Cu Cu Cu Cu Cu Cu Cu Cu Cu Cu Cu Cu Cu Cu Cu Cu Cu Cu Cu Cu Cu Cu Cu Ti Ti Ti N N N Ti Ti Ti N N N Ti Ti Ti Cu Cu Cu Cu Cu Cu Cu Cu Cu Cu Cu Cu Cu Cu Cu Cu Cu Cu Cu Cu Cu Cu Cu Cu Ti Ti Ti N N N Ti Ti Ti N N N Ti Ti Ti O", "lowest_form_A": [[0.97, 2.94, 22.84], [2.03, 0.63, 22.84], [4.56, 0.86, 22.84], [-1.7, 2.94, 22.77], [-1.7, 2.94, 19.38], [0.83, 1.48, 19.42], [3.36, 0.02, 19.42], [2.54, 1.51, 20.56], [-2.52, 4.37, 20.56], [-0.04, 2.94, 20.56], [-1.56, 7.32, 22.84], [-0.5, 5.01, 22.84], [2.03, 5.24, 22.84], [-4.22, 7.32, 22.77], [-4.22, 7.32, 19.38], [-1.7, 5.86, 19.42], [0.83, 4.4, 19.42], [0.01, 5.89, 20.56], [-5.05, 8.75, 20.56], [-2.57, 7.32, 20.56], [3.5, 7.32, 22.84], [4.56, 5.01, 22.84], [7.08, 5.24, 22.84], [0.83, 7.32, 22.77], [0.83, 7.32, 19.38], [3.36, 5.86, 19.42], [5.89, 4.4, 19.42], [5.06, 5.89, 20.56], [0.01, 8.75, 20.56], [2.49, 7.32, 20.56], [2.12, 2.19, 0.64], [3.36, 0.02, 0.65], [0.8, 0.01, 0.65], [-0.42, 2.24, 0.65], [3.37, 1.48, 2.7], [2.1, 3.66, 2.7], [-0.43, 3.67, 2.7], [0.84, 1.48, 2.7], [-0.42, 0.75, 4.76], [-1.69, 2.94, 4.76], [0.84, 2.94, 4.75], [2.1, 0.75, 4.76], [0.85, 0.01, 6.81], [-0.42, 2.2, 6.81], [2.1, 2.21, 6.81], [3.37, 0.02, 6.84], [-0.41, 3.64, 8.87], [0.84, 1.44, 8.84], [3.33, 1.49, 8.89], [2.13, 3.69, 8.87], [0.95, 2.79, 10.84], [2.06, 0.63, 10.97], [-0.49, 0.84, 10.96], [-1.7, 2.93, 11.04], [2.55, 1.48, 13.28], [-2.55, 4.37, 13.28], [-0.03, 2.95, 13.26], [-0.85, 1.46, 14.42], [1.68, 0.03, 14.43], [1.67, 2.93, 14.43], [3.36, 0.02, 15.65], [-1.69, 2.93, 15.66], [0.83, 1.48, 15.65], [-0.01, 0.02, 16.92], [-0.01, 2.94, 16.92], [2.52, 1.48, 16.92], [1.67, 2.94, 18.19], [-0.85, 1.47, 18.19], [1.68, 0.02, 18.19], [-0.41, 6.57, 0.65], [0.84, 4.4, 0.65], [-1.72, 4.39, 0.64], [-2.95, 6.62, 0.65], [0.84, 5.86, 2.7], [-0.43, 8.04, 2.7], [-2.96, 8.05, 2.7], [-1.7, 5.86, 2.7], [-2.96, 5.13, 4.76], [-4.22, 7.32, 4.76], [-1.7, 7.32, 4.76], [-0.43, 5.13, 4.75], [-1.68, 4.4, 6.81], [-2.97, 6.59, 6.82], [-0.43, 6.59, 6.81], [0.84, 4.4, 6.81], [-2.95, 8.03, 8.88], [-1.72, 5.88, 8.84], [0.81, 5.86, 8.87], [-0.41, 8.06, 8.88], [-1.57, 7.34, 10.96], [-0.61, 5.11, 10.83], [-3.03, 5.23, 10.97], [-4.2, 7.31, 11.04], [0.01, 5.87, 13.26], [-5.06, 8.75, 13.26], [-2.57, 7.32, 13.26], [-3.37, 5.85, 14.43], [-0.85, 4.4, 14.43], [-0.87, 7.32, 14.42], [0.84, 4.4, 15.65], [-4.22, 7.32, 15.66], [-1.7, 5.86, 15.65], [-2.54, 4.4, 16.92], [-2.54, 7.32, 16.92], [-0.01, 5.86, 16.92], [-0.86, 7.32, 18.19], [-3.38, 5.85, 18.19], [-0.85, 4.4, 18.19], [4.65, 6.57, 0.65], [5.89, 4.4, 0.65], [3.33, 4.39, 0.65], [2.11, 6.62, 0.64], [5.9, 5.86, 2.7], [4.62, 8.04, 2.71], [2.1, 8.05, 2.7], [3.36, 5.86, 2.7], [2.1, 5.13, 4.75], [0.84, 7.32, 4.76], [3.37, 7.32, 4.76], [4.63, 5.13, 4.76], [3.37, 4.4, 6.81], [2.1, 6.58, 6.81], [4.64, 6.6, 6.82], [5.9, 4.4, 6.82], [2.12, 8.01, 8.89], [3.4, 5.88, 8.84], [5.88, 5.87, 8.88], [4.66, 8.08, 8.89], [3.5, 7.34, 10.98], [4.6, 5.02, 10.96], [2.18, 5.3, 10.84], [0.84, 7.34, 11.04], [5.07, 5.89, 13.26], [0.01, 8.74, 13.26], [2.51, 7.34, 13.28], [1.68, 5.85, 14.43], [4.22, 4.4, 14.42], [4.2, 7.31, 14.43], [5.89, 4.4, 15.64], [0.83, 7.32, 15.66], [3.37, 5.86, 15.65], [2.52, 4.4, 16.92], [2.52, 7.32, 16.92], [5.05, 5.86, 16.92], [4.2, 7.32, 18.19], [1.68, 5.85, 18.19], [4.21, 4.4, 18.19], [0.84, 4.4, 12.16]], "top_of_the_easiest_route_A": [[0.97, 2.94, 22.84], [2.03, 0.63, 22.84], [4.56, 0.86, 22.84], [-1.7, 2.94, 22.77], [-1.7, 2.94, 19.38], [0.83, 1.48, 19.42], [3.36, 0.02, 19.42], [2.54, 1.51, 20.56], [-2.52, 4.37, 20.56], [-0.04, 2.94, 20.56], [-1.56, 7.32, 22.84], [-0.5, 5.01, 22.84], [2.03, 5.24, 22.84], [-4.22, 7.32, 22.77], [-4.22, 7.32, 19.38], [-1.7, 5.86, 19.42], [0.83, 4.4, 19.42], [0.01, 5.89, 20.56], [-5.05, 8.75, 20.56], [-2.57, 7.32, 20.56], [3.5, 7.32, 22.84], [4.56, 5.01, 22.84], [7.08, 5.24, 22.84], [0.83, 7.32, 22.77], [0.83, 7.32, 19.38], [3.36, 5.86, 19.42], [5.89, 4.4, 19.42], [5.06, 5.89, 20.56], [0.01, 8.75, 20.56], [2.49, 7.32, 20.56], [2.08, 2.16, 0.64], [3.33, -0.01, 0.65], [0.77, -0.02, 0.64], [-0.46, 2.21, 0.64], [3.3, 1.43, 2.7], [2.03, 3.61, 2.69], [-0.5, 3.62, 2.69], [0.77, 1.42, 2.69], [-0.52, 0.67, 4.74], [-1.79, 2.86, 4.74], [0.74, 2.86, 4.74], [2.01, 0.67, 4.74], [0.72, -0.12, 6.78], [-0.56, 2.1, 6.79], [1.97, 2.11, 6.78], [3.24, -0.08, 6.83], [-0.59, 3.55, 8.83], [0.68, 1.26, 8.77], [3.16, 1.37, 8.88], [1.97, 3.56, 8.84], [0.65, 2.56, 10.67], [1.89, 0.47, 10.99], [-0.72, 0.6, 10.95], [-1.83, 2.81, 11.05], [2.52, 1.54, 13.26], [-2.49, 4.39, 13.26], [-0.03, 2.96, 13.26], [-0.83, 1.48, 14.43], [1.69, 0.04, 14.43], [1.69, 2.95, 14.51], [3.38, 0.03, 15.63], [-1.68, 2.95, 15.65], [0.84, 1.47, 15.67], [0.0, 0.02, 16.92], [-0.0, 2.94, 16.92], [2.53, 1.48, 16.92], [1.67, 2.94, 18.19], [-0.85, 1.48, 18.19], [1.68, 0.02, 18.19], [-0.44, 6.54, 0.64], [0.8, 4.37, 0.64], [-1.76, 4.36, 0.64], [-2.98, 6.59, 0.64], [0.77, 5.8, 2.69], [-0.5, 7.99, 2.7], [-3.02, 8.0, 2.7], [-1.76, 5.8, 2.69], [-3.06, 5.05, 4.75], [-4.32, 7.24, 4.74], [-1.79, 7.24, 4.76], [-0.53, 5.05, 4.74], [-1.82, 4.3, 6.79], [-3.1, 6.49, 6.81], [-0.56, 6.48, 6.8], [0.71, 4.3, 6.79], [-3.09, 7.92, 8.87], [-1.87, 5.73, 8.84], [0.64, 5.73, 8.87], [-0.57, 7.91, 8.86], [-1.77, 7.14, 10.91], [-0.74, 4.95, 10.93], [-3.23, 5.04, 10.96], [-4.31, 7.16, 10.95], [0.0, 5.89, 13.27], [-5.0, 8.79, 13.31], [-2.57, 7.35, 13.27], [-3.37, 5.87, 14.41], [-0.83, 4.42, 14.43], [-0.85, 7.33, 14.4], [0.84, 4.41, 15.67], [-4.19, 7.32, 15.68], [-1.69, 5.87, 15.64], [-2.53, 4.4, 16.92], [-2.52, 7.32, 16.92], [-0.0, 5.87, 16.92], [-0.85, 7.32, 18.18], [-3.37, 5.85, 18.19], [-0.85, 4.41, 18.19], [4.61, 6.54, 0.64], [5.86, 4.37, 0.64], [3.3, 4.36, 0.64], [2.07, 6.59, 0.64], [5.83, 5.8, 2.7], [4.56, 7.99, 2.7], [2.03, 8.0, 2.7], [3.3, 5.8, 2.69], [2.0, 5.05, 4.74], [0.74, 7.23, 4.74], [3.26, 7.24, 4.76], [4.53, 5.05, 4.76], [3.24, 4.3, 6.8], [1.97, 6.47, 6.81], [4.5, 6.5, 6.81], [5.77, 4.3, 6.82], [1.97, 7.87, 8.88], [3.24, 5.72, 8.85], [5.73, 5.76, 8.89], [4.5, 7.95, 8.88], [3.35, 7.14, 10.93], [4.41, 4.89, 11.01], [1.91, 5.18, 10.87], [0.65, 7.19, 11.05], [5.07, 5.89, 13.28], [0.03, 8.79, 13.26], [2.5, 7.34, 13.26], [1.69, 5.87, 14.42], [4.24, 4.42, 14.46], [4.21, 7.33, 14.41], [5.91, 4.4, 15.64], [0.85, 7.32, 15.65], [3.37, 5.88, 15.66], [2.53, 4.41, 16.92], [2.53, 7.33, 16.92], [5.06, 5.86, 16.92], [4.2, 7.32, 18.19], [1.68, 5.86, 18.19], [4.21, 4.41, 18.19], [1.4, 3.59, 12.09]]}, "run_times": ["search for forms and paths on the learned potential PET-MAD, 12 runs (108 to 148 atoms): 1 to 336 s each on 8 vCPUs (AMD EPYC, AMD EPYC 9755, Intel Xeon).", "search for forms and paths on the learned potential PET-MAD, 2 runs (147 to 148 atoms): 23 to 1,261 s each on 16 vCPUs (AMD EPYC 9755, Intel Xeon).", "r²SCAN relaxations of forms, paths and saddles in the DFT code, 6 runs (147 to 148 atoms): 270 to 1,736 s each on 16 vCPUs (AMD EPYC, Intel Xeon).", "force constants on the learned potential PET-MAD, from which DFT's optimiser starts (147 atoms): 49 s on 8 vCPUs (AMD EPYC 9755).", "r²SCAN relaxations of forms, paths and saddles in the DFT code (147 atoms): 16 s on one H100.", "r²SCAN single point, with a search for lower electronic states, in the DFT code, 12 runs (108 to 148 atoms): 37 to 82 s each on one H100.", "PBEsol stresses of the perfect crystal, for its lattice, in the DFT code (1 atoms): 4 s on 16 vCPUs (AMD EPYC).", "PBEsol single point, with a search for lower electronic states, in the DFT code, 9 runs (108 to 148 atoms): 23 to 44 s each on one H100.", "RPBE stresses of the perfect crystal, for its lattice, in the DFT code (1 atoms): 5 s on 16 vCPUs (AMD EPYC).", "RPBE single point, with a search for lower electronic states, in the DFT code, 9 runs (108 to 148 atoms): 26 to 39 s each on one H100.", "r²SCAN relaxations of forms, paths and saddles in the DFT code, 4 runs (108 to 109 atoms): 211 to 590 s each on 8 vCPUs (AMD EPYC, Intel Xeon).", "r²SCAN single point, with a search for lower electronic states, in the DFT code (108 atoms): 441 s on 16 vCPUs (AMD EPYC).", "PBEsol single point, with a search for lower electronic states, in the DFT code (108 atoms): 281 s on 16 vCPUs (AMD EPYC).", "RPBE single point, with a search for lower electronic states, in the DFT code (108 atoms): 298 s on 16 vCPUs (AMD EPYC)."]}